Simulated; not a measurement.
{"formula": "Sb3TeCl7", "space_group": "Cm", "property": "orbital make-up of the electronic states", "method": {"name": "r²SCAN+rVV10, with Löwdin's projections of the states", "program": "our DFT code", "known_error": "In our tests on 61 crystals, our DFT code and VASP agreed within 0.05 eV on a centre and 1 point on a share nine times in ten, but another choice of orbitals often changes a share by 10 to 60% of itself, and typically moves a centre by 0.1 eV, or by 0.3 for an early metal's d and 0.7 for a metal's p."}, "notes": ["Our DFT code projects the states on free atoms' orbitals, made orthogonal by Löwdin's method, and our own script averages over energy, so counts and shares are approximate.", "A shell's centre is the mean energy of the middle 80% of its filled states, over all its element's atoms, and its marks are the means around their 10% and 90% points. Its count includes its share of the bonds, so a formally empty shell has one too.", "Energies are from the valence-band top, and states are counted down to −17 eV. A shell may have gaps between its marks, so its centre is a mean and needn't be a level. Weight in a distant band can pull a mark far out, and the centre too.", "The shares of the highest filled and the lowest empty state are means over any states that are degenerate with them. Those within 0.3 eV can differ, since a flatter band nearby can outweigh that state.", "The rest of the states lies in shells that aren't named, such as most elements' outer s, or in no orbital, as between the atoms.", "These states are calculated without spin–orbit coupling, which would split Sb 5p and Te 5p.", "The remaining notes are on the crystal's structure and ground state.", "The gap of a halide in r²SCAN+rVV10 is typically 25 to 35% too narrow, by our tests.", "With spin–orbit coupling a gap in r²SCAN+rVV10 is usually too narrow, so it needn't be nearer the real one than the gap without."], "caution": "The crystal's structure or ground state is in some doubt; see the notes after the results.", "values": {"filled_shells": {"Sb 5s": {"electrons_per_atom": 1.9, "centre_eV": -7.71, "lower_mark_eV": -12.6, "upper_mark_eV": -0.8}, "Sb 5p": {"electrons_per_atom": 2.2, "centre_eV": null, "lower_mark_eV": null, "upper_mark_eV": -1.3}, "Te 5s": {"electrons_per_atom": 1.9, "centre_eV": -10.23, "lower_mark_eV": -11.1, "upper_mark_eV": -6.1}, "Te 5p": {"electrons_per_atom": 4.1, "centre_eV": -1.65, "lower_mark_eV": -5.3, "upper_mark_eV": -0.2}, "Cl 3p": {"electrons_per_atom": 5.4, "centre_eV": -2.76, "lower_mark_eV": -4.7, "upper_mark_eV": -1.4}}, "shares_within_0.3_eV_of_the_valence_band_top_percent": {"Cl 3p": 43, "Te 5p": 33, "Sb 5s": 14, "Sb 5p": 8, "the rest": 2}, "shares_within_0.3_eV_of_the_conduction_band_bottom_percent": {"Sb 5p": 61, "Te 5p": 15, "Cl 3p": 13, "Sb 5s": 1, "Te 5s": 1, "the rest": 8}, "shares_of_the_highest_filled_state_percent": {"Cl 3p": 45, "Te 5p": 32, "Sb 5s": 15, "Sb 5p": 7, "the rest": 1}, "shares_of_the_lowest_empty_state_percent": {"Sb 5p": 63, "Te 5p": 16, "Cl 3p": 12, "Sb 5s": 1, "the rest": 8}}, "structure": {"cell": {"a": 12.496, "b": 7.975, "c": 9.673, "beta": 132.47}, "sites": [["Sb", "2a", 0, 0, 0], ["Sb", "4b", 0.2826, 0.2496, 0.4987], ["Te", "2a", 0.0446, 0, 0.3283], ["Cl", "2a", 0.4734, 0, 0.6348], ["Cl", "2a", 0.5904, 0, 0.352], ["Cl", "2a", 0.9982, 0, 0.6536], ["Cl", "4b", 0.2491, 0.2571, 0.2216], ["Cl", "4b", 0.3222, 0.2749, 0.8616]], "relaxed_in": "r²SCAN+rVV10", "starting_structure": "a guess, made by putting other elements into a known structure and scaling its cell"}, "ground_state": {"method": "r²SCAN+rVV10", "program": "our DFT code", "energy_above_hull_meV_per_atom": 74, "magnetic_order": "none"}, "notes_on_the_results": {"notes": ["Part of Sb 5p lies far down, among the s bands, which pull its lower mark down to −13.4 eV, and can pull its centre too, which comes out at −4.56 eV, so neither is given as a value.", "The remaining notes are on the crystal's structure and ground state.", "The crystal's relaxation moved far from the starting structure."]}, "run_times": {"this_property": ["Our DFT code, r²SCAN+rVV10 single point with density of states (11 atoms, 4×4×4 k-mesh, 9×9×9 k-mesh for the density of states): 32 s on 16 vCPUs (AMD EPYC)."]}}